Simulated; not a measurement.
{"material": "P-3m1 La₂O₃(0001) on P-3m1 CaMg₂Bi₂(0001)", "family": "junctions of semiconductors and insulators", "design": {"substrate": "CaMg2Bi2", "film": "La2O3", "fit": 1}, "method": "One abrupt interface between two stoichiometric slabs in vacuum, at 0 K, with the film strained to the substrate. Indices are on the axes of each space group's standard setting. Each crystal was relaxed beforehand in r²SCAN+rVV10 in VASP. The learned potential PET-MAD ranked its faces and endings, and with D3 chose the arrangement, and but for magnetic metals and some other magnets set the film's thinning and inner displacements and each slab's far face, which DFT holds as they are. r²SCAN+rVV10 in our DFT code (PAW, 480 eV, dipole correction) relaxed up to 6 Å on each side of the interface, and the same atoms of each slab alone, for up to three pairs of endings. The values are those of the pair with the highest work of separation less the cost of its two cuts, which is the potential's less what the bare slabs gain in DFT. Band edges are those of the unstrained bulk crystals in HSE06, plus any spin–orbit shift, lined up by the atoms' potentials in each slab's middle, and followed to the interface along any field there. The spin–orbit shifts of CaMg₂Bi₂ are HSE06's own, on that build. They're how far the whole zone's edges move, against the mean potential, when the coupling is turned on. The spin–orbit shifts of La₂O₃ are from r²SCAN in VASP.", "check_against_measurements": {"summary": "The valence offsets were compared with published measurements on 103 pairs, whatever face was measured, and the conduction offsets on 40, many of them derived from measured gaps. They were 0.91 and 0.93 eV off (root mean square). Half of the valence offsets were within 0.38 eV, but 19 missed by over 1 eV, and the worst by 3.9 eV. Sorted afterwards, those with a face that is said to be made neutral by a partly filled plane, or with a warning of a field, did no better than predicting no change, and those with a gap of over 6 eV were about 1.2 eV off. The work and the dipole are unchecked. About a fifth of the library was added after this comparison: most of its magnets, ordered alloys and semimetals, every crystal of over 24 atoms, and those with Pr, Nd or a noble gas.", "properties": {"valence offset": {"bar": "missed, with a mean error in a change of 0.92 eV, against a bar of 0.35 and 1.76 for predicting no change", "least_change_taken_as_resolved": "0.95 eV"}, "conduction offset": {"bar": "missed, with a mean error in a change of 0.70 eV, against a bar of 0.35 and 1.42 for predicting no change", "least_change_taken_as_resolved": "0.95 eV"}}}, "warnings": ["Nothing tests how far the two crystals would react in time, or whether this interface could be grown. Other faces, endings or oxygen contents can give very different values."], "caution": "Some of these results are doubtful; see the notes after them.", "substrate": {"formula": "CaMg2Bi2", "space_group": "P-3m1", "lattice_lengths_A": [4.734, 4.734, 7.651], "face": "(0001)", "cells_in_the_ending": 1, "outer_planes_before_relaxing": "Mg, Bi at 1.0 Å, Ca at 2.8 Å", "on_the_relaxed_bare_face": "each element's outermost atom lies at a depth of 0.0 Å for Mg, 0.6 Å for Bi and 2.6 Å for Ca", "hse06_gap_eV": 0.5, "r2scan_rvv10_gap_without_spin_orbit_coupling_eV": 1.05, "spin_orbit_coupling_included": true, "bare_ionisation_energy_eV": 3.22, "bare_electron_affinity_eV": 2.72}, "film": {"formula": "La2O3", "space_group": "P-3m1", "lattice_lengths_A": [3.924, 3.924, 6.077], "face": "(0001)", "cells_in_the_ending": 1, "outer_planes_before_relaxing": "O, La at 0.7 Å, O at 2.1 Å", "on_the_relaxed_bare_face": "each element's outermost atom lies at a depth of 0.0 Å for O and 0.9 Å for La", "note": "The lattice lengths are the unstrained crystal's, and the bare levels the strained film's.", "hse06_gap_eV": 5.27, "r2scan_rvv10_gap_without_spin_orbit_coupling_eV": 4.18, "spin_orbit_coupling_included": true, "bare_ionisation_energy_eV": 5.88, "bare_electron_affinity_eV": 0.61}, "fit": "4 cells of La₂O₃(0001) on 3 of CaMg₂Bi₂(0001), with [2-1-10] along [1-100], in 58.2 Å² and 105 atoms; the film is strained by +4.5% and +4.5% in the plane and −6.1% along its normal", "values": {"valence_offset_eV": -4.19, "conduction_offset_eV": 0.58, "work_of_separation_J_per_m2": 1.16, "shortest_distance_across_A": 1.99, "interface_dipole_eV": -1.53, "alignment": "straddling (type I), with the lower conduction edge in CaMg₂Bi₂ and the higher valence edge in CaMg₂Bi₂"}, "standard_errors": {}, "definitions": {"valence_offset_eV": "The film's valence edge less the substrate's.", "conduction_offset_eV": "The film's conduction edge less the substrate's.", "work_of_separation_J_per_m2": "The energy to part the interface into two relaxed slabs, with the film still strained.", "shortest_distance_across_A": "The shortest distance between an atom of the substrate and one of the film.", "interface_dipole_eV": "How far joining raises the film's levels against the substrate's, from where a common vacuum level puts them."}, "search": ["the learned potential PET-MAD, with D3's dispersion, relaxed 32 placings, and has a work of separation of 1.29 J/m² for this one", "CaMg₂Bi₂ ends, before relaxing and in one cell of its face, in Mg, Bi at 1.0 Å, Ca at 2.8 Å", "La₂O₃ ends, before relaxing and in one cell of its face, in O, La at 0.7 Å, O at 2.1 Å"], "other_endings": [], "bonding": "shortest distance across 1.99 Å (O–Mg, the film's atom first); contacts within 1.17 times their covalent radii and 0.7 Å of both atoms' shortest: O–Mg 5.2 per nm² at 1.99 Å, La–Bi 6.9 per nm² at 3.83–3.84 Å", "structure": {"cell_A": [[0.0, 8.2, 0.0], [-7.101, -4.1, 0.0], [0.0, 0.0, 51.84]], "symbols": "Mg Bi Ca Bi Mg Mg Bi Ca Bi Mg Mg Bi Ca Bi Mg Mg Bi Ca Bi Mg Mg Bi Ca Bi Mg Mg Bi Ca Bi Mg Mg Bi Ca Bi Mg Mg Bi Ca Bi Mg Mg Bi Ca Bi Mg O La O La O O La O La O O La O La O O La O La O O La O La O O La O La O O La O La O O La O La O O La O La O O La O La O O La O La O O La O La O", "substrate_atoms": 45, "positions_from_the_learned_potential_A": [[-2.37, 1.37, 6.76], [-4.73, 2.74, 7.38], [-4.73, 0.0, 9.34], [-2.37, 1.37, 11.2], [-4.73, 2.73, 12.2], [-2.37, 1.37, 14.17], [-4.73, 2.73, 15.16], [-4.73, -0.0, 17.01], [-2.37, 1.37, 18.85], [-4.73, 2.73, 19.85], [-2.37, 1.37, 21.82], [-4.73, 2.72, 22.8], [-4.77, -0.15, 24.7], [-2.37, 1.37, 26.23], [-4.71, 2.29, 27.5], [-4.74, -2.73, 6.76], [-7.1, -1.36, 7.38], [-7.1, 4.1, 9.34], [-4.73, -2.73, 11.2], [-7.1, -1.37, 12.2], [-4.73, -2.73, 14.17], [-7.1, -1.37, 15.16], [0.0, 0.0, 17.01], [-4.73, -2.73, 18.85], [-7.1, -1.37, 19.85], [-4.73, -2.73, 21.82], [-0.01, 2.73, 22.8], [-6.96, 4.14, 24.7], [-4.73, 5.46, 27.22], [-0.4, 2.92, 27.5], [-0.0, 5.47, 6.76], [-2.37, -1.36, 7.38], [-2.36, 4.1, 9.34], [0.0, 5.47, 11.2], [-2.37, 6.83, 12.2], [0.0, 5.47, 14.17], [-2.37, 6.83, 15.16], [-2.37, 4.1, 17.01], [0.0, 5.47, 18.85], [-2.37, 6.83, 19.85], [0.0, 5.47, 21.82], [-2.36, -1.35, 22.8], [-2.48, 4.2, 24.7], [-0.0, 5.46, 26.28], [-1.99, -1.11, 27.5], [-2.37, 1.38, 45.08], [-1.19, -0.67, 44.58], [-3.54, -0.66, 43.15], [-2.37, 1.38, 41.8], [-1.18, -0.67, 41.2], [-2.37, 1.38, 39.44], [-1.18, -0.67, 38.85], [-3.55, -0.67, 37.47], [-2.37, 1.38, 36.08], [-1.19, -0.67, 35.5], [-2.37, 1.39, 33.8], [-1.25, -0.62, 33.14], [-3.68, -0.06, 31.54], [-2.37, 1.38, 30.1], [-1.45, 7.31, 29.38], [-2.37, 5.48, 45.08], [-1.19, 3.43, 44.58], [-3.54, 3.43, 43.15], [-2.37, 5.48, 41.8], [-1.18, 3.43, 41.2], [-2.37, 5.48, 39.44], [-1.18, 3.43, 38.85], [-3.55, 3.43, 37.47], [-2.37, 5.48, 36.08], [-1.19, 3.43, 35.5], [-2.39, 5.48, 33.59], [-1.2, 3.37, 33.14], [-2.95, 3.25, 31.53], [-2.27, 5.11, 30.16], [-0.86, 3.29, 29.37], [-5.92, -0.67, 45.08], [-4.74, -2.72, 44.58], [-7.09, -2.71, 43.15], [-5.92, -0.67, 41.8], [-4.73, -2.72, 41.2], [-5.92, -0.67, 39.44], [-4.74, -2.72, 38.85], [-0.0, 1.38, 37.47], [-5.92, -0.67, 36.08], [-4.74, -2.72, 35.5], [-5.91, -0.68, 33.58], [-4.73, -2.72, 33.05], [-0.46, 0.95, 31.53], [-5.65, -0.41, 30.17], [-4.73, -2.72, 30.7], [-5.92, 3.43, 45.08], [-4.74, 1.38, 44.58], [-7.09, 1.38, 43.15], [-5.92, 3.43, 41.8], [-4.73, 1.38, 41.2], [-5.92, 3.43, 39.44], [-4.74, 1.38, 38.85], [-0.0, 5.48, 37.47], [-5.92, 3.43, 36.08], [-4.74, 1.38, 35.5], [-5.92, 3.45, 33.58], [-4.67, 1.41, 33.14], [-0.0, 5.47, 31.32], [-6.29, 3.52, 30.18], [-4.79, 1.72, 29.38]], "relaxed_positions_A": [[-2.37, 1.37, 6.76], [-4.73, 2.74, 7.38], [-4.73, 0.0, 9.34], [-2.37, 1.37, 11.2], [-4.73, 2.73, 12.2], [-2.37, 1.37, 14.17], [-4.73, 2.73, 15.16], [-4.73, 0.0, 17.01], [-2.37, 1.37, 18.85], [-4.73, 2.73, 19.85], [-2.37, 1.37, 21.82], [-4.72, 2.72, 22.82], [-4.77, -0.11, 24.67], [-2.36, 1.37, 26.26], [-4.68, 2.32, 27.52], [-4.74, -2.73, 6.76], [-7.1, -1.36, 7.38], [-7.1, 4.1, 9.34], [-4.73, -2.73, 11.2], [-7.1, -1.37, 12.2], [-4.73, -2.73, 14.17], [-7.1, -1.37, 15.16], [0.0, 0.0, 17.01], [-4.73, -2.73, 18.85], [-7.1, -1.37, 19.85], [-4.73, -2.73, 21.82], [-0.01, 2.73, 22.82], [-6.99, 4.12, 24.67], [-4.74, 5.47, 27.2], [-0.38, 2.89, 27.52], [-0.0, 5.47, 6.76], [-2.37, -1.36, 7.38], [-2.36, 4.1, 9.34], [0.0, 5.47, 11.2], [-2.37, 6.83, 12.2], [0.0, 5.47, 14.17], [-2.37, 6.83, 15.16], [-2.37, 4.1, 17.01], [0.0, 5.47, 18.85], [-2.37, 6.83, 19.85], [0.0, 5.47, 21.82], [-2.36, -1.36, 22.82], [-2.44, 4.19, 24.67], [-0.0, 5.46, 26.39], [-2.03, -1.1, 27.52], [-2.37, 1.38, 45.06], [-1.18, -0.68, 44.55], [-3.54, -0.67, 43.12], [-2.37, 1.37, 41.77], [-1.18, -0.67, 41.18], [-2.37, 1.38, 39.41], [-1.18, -0.67, 38.82], [-3.55, -0.68, 37.44], [-2.37, 1.38, 36.06], [-1.18, -0.67, 35.47], [-2.37, 1.38, 33.79], [-1.24, -0.64, 33.09], [-3.67, -0.12, 31.56], [-2.37, 1.37, 30.1], [-1.48, 7.33, 29.41], [-2.37, 5.48, 45.06], [-1.18, 3.42, 44.55], [-3.54, 3.43, 43.12], [-2.37, 5.47, 41.77], [-1.18, 3.43, 41.18], [-2.37, 5.48, 39.41], [-1.18, 3.43, 38.82], [-3.55, 3.42, 37.44], [-2.37, 5.48, 36.06], [-1.18, 3.43, 35.47], [-2.39, 5.47, 33.6], [-1.19, 3.36, 33.09], [-3.01, 3.25, 31.56], [-2.28, 5.12, 30.12], [-0.87, 3.26, 29.42], [-5.92, -0.67, 45.06], [-4.73, -2.73, 44.55], [-7.09, -2.72, 43.12], [-5.92, -0.68, 41.77], [-4.73, -2.72, 41.18], [-5.92, -0.67, 39.41], [-4.73, -2.72, 38.82], [-0.0, 1.37, 37.44], [-5.92, -0.67, 36.06], [-4.74, -2.72, 35.47], [-5.91, -0.69, 33.59], [-4.73, -2.73, 33.01], [-0.42, 0.99, 31.56], [-5.66, -0.43, 30.13], [-4.73, -2.72, 30.66], [-5.92, 3.43, 45.06], [-4.73, 1.37, 44.55], [-7.09, 1.38, 43.12], [-5.92, 3.42, 41.77], [-4.73, 1.38, 41.18], [-5.92, 3.43, 39.41], [-4.73, 1.38, 38.82], [-0.0, 5.47, 37.44], [-5.92, 3.43, 36.06], [-4.74, 1.38, 35.47], [-5.91, 3.44, 33.59], [-4.68, 1.4, 33.09], [0.0, 5.47, 31.35], [-6.26, 3.52, 30.13], [-4.75, 1.73, 29.42]], "largest_force_eV_per_A": 0.066}, "notes_on_the_results": {"warnings": ["In the slab of La₂O₃, the elements' potentials have shifted from the bulk's by amounts that differ by 0.38 eV, and their mean places its edges.", "The comparison with measurements had no search of the whole zone, and took every spin–orbit shift from r²SCAN, so it doesn't test how the edges of CaMg₂Bi₂ are found here."]}, "run_times": ["structure search with the learned potential PET-MAD and D3 (105 atoms): 125 s on 16 vCPUs (Intel Xeon).", "r²SCAN+rVV10 potentials and edges of a bulk crystal in our DFT code, 2 runs (5 atoms): 5 to 6 s each on 16 vCPUs (AMD EPYC).", "HSE06 band edges of a bulk crystal in our DFT code, 2 runs (5 atoms): 7 to 15 s each on 16 vCPUs (AMD EPYC).", "r²SCAN+rVV10 relaxation of a slab in our DFT code, 3 runs (45 to 105 atoms): 38 to 528 s each on 16 vCPUs (Intel Xeon).", "r²SCAN+rVV10 single point of a slab in our DFT code, 3 runs (45 to 105 atoms): 68 to 542 s each on 16 vCPUs (Intel Xeon).", "HSE06 band edges of CaMg₂Bi₂, at listed points and over the zone, in our DFT code (5 atoms): 13 s on 16 vCPUs (AMD EPYC).", "HSE06 band edges of CaMg₂Bi₂ over the zone, without and with spin–orbit coupling, each started from r²SCAN, in our DFT code (5 atoms): 109 s on 16 vCPUs (Intel Xeon).", "HSE06 band edges of La₂O₃, at listed points and over the zone, in our DFT code (5 atoms): 16 s on 16 vCPUs (Intel Xeon)."]}